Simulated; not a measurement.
{"title": "Ordered monolayers of R–PO(OH)₂ (R = biphenyl-4-yl) on bare monoclinic ZrO₂(-111)", "method": "Plane-wave PAW DFT in VASP 6.6.1, at 0 K with no vibrations. rev-vdW-DF2 relaxed the structures, and r²SCAN+rVV10, optB88-vdW and BEEF-vdW are single points on those. The three vdW-DFs use VASP's recommended PAW datasets at 500 eV, and r²SCAN+rVV10 harder ones at 600 eV. The single points have real-space projectors, a dipole correction and on a metal a finer mesh of k-points than the relaxations. Smearing is Gaussian, of 0.15 eV on a metal and otherwise 0.03, and energies are extrapolated to none. At each density, rigid molecules with extended chains were packed from random starts, the learned potential PET-MAD-S with D3 relaxed and varied the best of those, and DFT relaxed the lowest few. The free molecule is the lowest of up to four conformers, with its chain extended. A second search on the potential began from the lowest arrangements of the heads and their protons that it had found with ethyl tails.", "known_errors": "This kind of calculation missed our marks against measured monolayers, each of which was compared at its measured density, or else at the one with the lowest energy per molecule. For 33 layers the change of work function was off by 0.5 to 0.6 eV (69 to 87%, by the functional), mostly too negative, which is about as poor as guessing one value. Only 8 of those were measured from a clean face, and there rev-vdW-DF2 was off by 0.4 eV (56%). The tilts of 22 were off by 23° (109%), mostly too large. The thicknesses of 13 were off by 18%, and the densities of 18 by 19%, both mostly too small. The energies are unchecked. A second, harder search of 55 random layers found a packing over 0.1 eV lower for 3 of them, by up to 0.3 eV (16%). It moved their changes of work function, which depend strongly on the packing, by about 0.14 eV (12%) on average, and by up to 1.6 eV. Finer k-points moved 16 layers' energies by at most 0.02 eV (0.3% on average). The layer is a perfect crystal with at most three molecules in its cell, on a flat face. So small a cell can space the heads unevenly, which overstates a layer's crowding. A real layer has disordered chains, domains and pinholes, and may rebuild the face, as thiolates do on Cu, Ag and Au by binding adatoms. The search started from the stated form of the head, with acidic protons free to move, so another form may be lower. No barrier to forming the layer, or to its falling apart, was calculated. The energies leave out the entropy that a gas loses on binding, and any solvent, so they don't by themselves say which density forms. ", "face": {"name": "bare monoclinic ZrO₂(-111)", "made": "The slab was cut from the bulk crystal, with 3 trilayers, of which the lowest is held. Its back is bare and relaxed. It keeps the lattice constants of r²SCAN+rVV10, and was relaxed again in each layer's own cell."}, "molecule": {"formula": "C₁₂H₁₁O₃P", "smiles": "OP(=O)(O)c1ccc(cc1)c1ccccc1", "R": "biphenyl-4-yl"}, "equation": "R–PO(OH)₂ → RPO₃H* + H*", "notation": "* marks what is on the face, and a negative energy is downhill from the clean face and the gas. The H* is on one of the face's anions. A tilt is from the face's normal, and the thickness runs from the clean face's highest atom to each molecule's highest, both other than H, and is averaged over the cell's molecules. The change of work function is that of the vacuum level over the face, against that under the slab. It leaves out band bending.", "layers": [{"molecules_per_nm²": 4.51, "area_per_molecule_Å²": 22.2, "molecules_in_the_cell": 2, "k_points": "3×3", "energy_of_the_equation_per_molecule_eV": {"rev-vdW-DF2": -3.05, "r²SCAN+rVV10": -3.36, "optB88-vdW": -3.46, "BEEF-vdW": -2.11}, "energy_per_area_in_rev-vdW-DF2_eV_per_nm²": -13.7, "change_of_work_function_eV": {"rev-vdW-DF2": -1.36, "r²SCAN+rVV10": -1.31, "optB88-vdW": -1.35, "BEEF-vdW": -1.25}, "tilt_of_each_tail_degrees": [31, 16], "thickness_Å": 10.1, "each_molecule's_bonds_to_the_face_Å": ["O–Zr 2.30", "O–Zr 2.12, O–Zr 2.27"], "packings_relaxed_with_the_potential": 480, "DFT's_other_packings_above_it_eV_per_molecule": [0.1, 0.12], "doubts": ["Some of these results are doubtful; see the notes after them."], "notes_on_the_results": {"doubts": ["A proton has passed between the cell's heads, which hold 0 and 2 acidic H, so the equation gives only their average form."]}}, {"molecules_per_nm²": 2.25, "area_per_molecule_Å²": 44.3, "molecules_in_the_cell": 1, "k_points": "3×3", "energy_of_the_equation_per_molecule_eV": {"rev-vdW-DF2": -3.64, "r²SCAN+rVV10": -4.08, "optB88-vdW": -3.87, "BEEF-vdW": -3.05}, "energy_per_area_in_rev-vdW-DF2_eV_per_nm²": -8.2, "change_of_work_function_eV": {"rev-vdW-DF2": -1.28, "r²SCAN+rVV10": -1.23, "optB88-vdW": -1.28, "BEEF-vdW": -1.16}, "tilt_of_each_tail_degrees": [13], "thickness_Å": 10.2, "each_molecule's_bonds_to_the_face_Å": ["O–Zr 2.14, O–Zr 2.17, O–Zr 2.26"], "packings_relaxed_with_the_potential": 221, "DFT's_other_packings_above_it_eV_per_molecule": [0.06, 0.12], "notes_on_the_results": {"doubts": ["Protons moved as it relaxed. In each cell the molecules have given 2 to the face, where by the equation they give 1. The values are of the relaxed structure."]}}], "between_the_densities": {"molecules_per_nm²_with_the_lowest_energy_per_molecule": {"rev-vdW-DF2": 2.25, "r²SCAN+rVV10": 2.25, "optB88-vdW": 2.25, "BEEF-vdW": 2.25}, "one_density_is_within_0.05_eV_of_the_lowest_in_every_method": true, "energy_of_each_added_molecule_eV": {"from 2.25 to 4.51 per nm²": {"rev-vdW-DF2": -2.5, "r²SCAN+rVV10": -2.6, "optB88-vdW": -3.0, "BEEF-vdW": -1.2}}, "note": "An added molecule's energy is a small difference between two layers, which magnifies their errors several times."}, "structure_of_one_layer": {"molecules_per_nm²": 4.51, "cell_Å": [[6.32, 3.705, 0.0], [-5.65, 3.705, 0.0], [0.0, 0.0, 42.0]], "atoms_Å": ["O -3.97 3.23 1.00 held", "O 5.03 4.15 1.45 held", "O -1.21 4.24 1.54 held", "Zr -2.44 2.35 1.90 held", "O 2.58 4.36 1.93 held", "Zr 3.83 2.60 2.15 held", "Zr 0.66 3.83 2.43 held", "O 1.80 2.03 2.14 held", "Zr 0.59 0.35 2.43 held", "O 0.23 5.85 2.95 held", "O -0.56 2.26 3.15 held", "O -3.38 3.10 3.50 held", "O 3.77 2.97 4.14", "O 1.05 3.91 4.52", "O 0.25 0.32 4.75", "Zr -0.11 5.78 5.07", "O -1.41 4.17 5.22", "Zr -0.27 2.31 5.32", "Zr -3.36 3.56 5.51", "O -2.22 1.73 5.61", "Zr 2.81 3.86 5.79", "O 1.81 1.88 6.11", "O 1.65 5.68 6.31", "O 4.54 2.92 6.66", "O -0.23 2.81 7.36", "O -3.03 3.59 7.71", "O 2.50 3.80 7.93", "Zr 1.48 1.79 8.24", "O 0.22 0.19 8.50", "Zr 2.01 5.78 8.54", "Zr 4.55 3.25 8.70", "O 0.08 5.20 8.80", "Zr -1.24 3.65 8.97", "O -2.17 1.64 9.16", "O -2.37 5.44 9.30", "O 0.45 2.71 9.86", "O -1.55 -2.15 12.41", "P -2.10 -0.68 12.26", "O -1.61 -0.04 10.96", "O -3.65 -0.71 12.39", "C -1.49 0.13 13.73", "C -0.51 1.12 13.73", "C 0.07 1.55 14.93", "C -0.34 1.02 16.17", "C -1.40 0.10 16.16", "C -1.96 -0.35 14.97", "C 0.35 1.36 17.43", "C -0.23 1.09 18.69", "C 0.45 1.33 19.87", "C 1.75 1.84 19.85", "C 2.35 2.13 18.62", "C 1.65 1.90 17.43", "H -4.12 -1.58 12.01", "H -0.17 1.54 12.79", "H 0.86 2.30 14.87", "H -1.77 -0.32 17.09", "H -2.75 -1.11 14.99", "H -1.24 0.68 18.74", "H -0.03 1.11 20.83", "H 2.30 2.03 20.78", "H 3.36 2.54 18.59", "H 2.14 2.13 16.48", "O -1.97 3.38 11.10", "P -3.48 3.30 11.57", "O -4.11 4.69 11.52", "O -4.23 2.32 10.65", "C -3.55 2.72 13.26", "C -4.53 1.78 13.61", "C -4.79 1.50 14.95", "C -4.07 2.11 15.98", "C -3.04 3.00 15.61", "C -2.79 3.31 14.28", "C -4.40 1.86 17.40", "C -3.49 2.17 18.43", "C -3.82 1.97 19.77", "C -5.07 1.47 20.12", "C -5.99 1.16 19.12", "C -5.66 1.34 17.78", "H -7.61 0.81 11.84", "H -5.09 1.29 12.83", "H -5.57 0.77 15.18", "H -2.44 3.49 16.39", "H -2.00 4.03 14.04", "H -2.51 2.56 18.18", "H -3.08 2.21 20.54", "H -5.33 1.31 21.18", "H -6.97 0.75 19.38", "H -6.40 1.09 17.01", "H -2.07 1.48 10.15", "H 0.56 2.10 10.64"]}, "run_times": ["rev-vdW-DF2 relaxation of a molecule in VASP, with the learned potential PET-MAD-S choosing the steps, 3 runs (27 atoms): 525 to 1,001 s each on 32 vCPUs (AMD EPYC).", "single points of a molecule in VASP, in rev-vdW-DF2, optB88-vdW, BEEF-vdW (27 atoms): 571 s on 32 vCPUs (AMD EPYC).", "single points of a molecule in VASP, in r²SCAN+rVV10 (27 atoms): 366 s on 32 vCPUs (AMD EPYC).", "search over packings with the learned potential PET-MAD-S and D3, 10 runs (62 to 90 atoms): 439 to 1,382 s each on 32 vCPUs (AMD EPYC, Intel Xeon).", "rev-vdW-DF2 relaxation in VASP, with the learned potential PET-MAD-S choosing the steps, 6 runs (63 to 90 atoms): 455 to 1,052 s each on 32 vCPUs (AMD EPYC, Intel Xeon).", "rev-vdW-DF2 relaxation in VASP, with the learned potential PET-MAD-S choosing the steps, 3 runs (36 atoms): 517 to 1,302 s each on 16 vCPUs (AMD EPYC, Intel Xeon).", "single points in VASP, in rev-vdW-DF2, optB88-vdW, BEEF-vdW, 2 runs (63 to 90 atoms): 634 to 646 s each on 32 vCPUs (AMD EPYC).", "single points in VASP, in r²SCAN+rVV10, 3 runs (36 to 90 atoms): 869 to 1,243 s each on 32 vCPUs (AMD EPYC).", "single points in VASP, in rev-vdW-DF2, with spin, 2 runs (63 to 90 atoms): 426 to 502 s each on 32 vCPUs (AMD EPYC).", "single points in VASP, in rev-vdW-DF2, optB88-vdW, BEEF-vdW (36 atoms): 1,138 s on 16 vCPUs (AMD EPYC).", "search over packings with the learned potential PET-MAD-S and D3, 10 runs (49 to 63 atoms): 247 to 534 s each on 16 vCPUs (AMD EPYC)."]}